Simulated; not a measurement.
{"subject": "Segregation of B to the Σ9 (221)[1-10] symmetric tilt boundary of Cu (fcc)", "series": ["Guests at the Σ9 (221)[1-10] symmetric tilt boundary of Cu (fcc), in which the guest changes", "B at the grain boundaries of Cu (fcc), in which the boundary changes", "B at the Σ9 (221)[1-10] symmetric tilt boundary of fcc metals, in which the host changes"], "method": "Plane-wave PAW r²SCAN, at a cutoff of 450 eV, with no spin–orbit coupling, zero-point energy or entropy. The periodic cell has 160 sites and one guest for every 0.77 nm² of the boundary, 9.1 Å from its images. Its size is fixed, and its second boundary, whose atoms are held, is 12.2 Å away. The learned potential PET-MAD proposed forms at the boundary from 56 starts. r²SCAN relaxed 7 of those forms, mostly the likeliest to be lowest. The perfect crystal, in a cell of 108 sites, was searched likewise. The starts had the guest both on sites and in holes, and an atom that it replaces goes to the perfect crystal. A guest beside a vacancy wasn't tried, and a large one may lie lower there. Relaxations ran to 0.015 eV/Å, looser than the program's default, on 5 k-points with a Gaussian smearing of 0.25 eV. Each energy is a single point on 31 k-points, at a smearing of 0.15 eV, with a search for lower electronic states, extrapolated to no smearing. In those the program solves a few k-points and interpolates to the rest, which isn't its default, and the search's trials take a coarser mesh. The other cells' meshes are about as dense. The other methods are such single points on r²SCAN's lowest structures, scaled to their own volume of Cu: PBEsol (360 eV, lengths × 0.9964) and RPBE (360 eV, lengths × 1.0269). Neighbours are an element's atoms up to 1.25 times as far as its nearest. A segregation energy is a form's energy less that of the guest's lowest form in the perfect crystal, so a negative one means that the boundary binds it. Whether the guest would dissolve or precipitate isn't tested.", "known_errors": "In our tests on 14 cases in metals, twice the area moved the lowest segregation energy by 0.04 eV on average (6% of the mean size, and at most 0.20 eV), and the change in the work of separation by 0.05 eV on average (5% of the mean size, and at most 0.39 eV). Harder searches on other potentials found a form over 0.05 eV lower, in the bulk or at the boundary, in none of 40 random cases, and on the faces in 1 of 40.", "lab_check": "This sort missed its lab check, of segregation energies in metals. Differences between guests' enthalpies in one metal were off by 0.43 eV, or 139% of their measured size. The median of three of our higher-energy boundaries stood for a polycrystal. Ours is the lowest site's energy at 0 K, while a measurement is made hot, and averages over many sites.", "clean_boundary": {"method": "r²SCAN", "crystal": "fcc", "sigma": 9, "disorientation_deg": 38.94, "energy_J_m2": 0.876, "excess_volume_A": 0.25, "work_of_separation_J_m2": 2.66, "roomiest_hole_radius_A": 1.96, "roomiest_hole_radius_in_the_bulk_A": 1.79, "repeat_in_coincidence_cells": 1, "found_by": "A search of 1,177 trials on interatomic potentials, ranked by the learned PET-MAD, varied the grains' slide, the boundary's number of atoms and its repeat, at the crystal's composition. r²SCAN relaxed the lowest candidates, and this is the lowest of those that ended soundly, or the simplest that ties with it."}, "in_the_perfect_crystal": [{"form": "interstitial", "r²SCAN": {"nearest_site_of_the_clean_cell_A": 1.79, "guest_to_neighbours_A": {"Cu": [1.94, 1.94, 1.94, 1.94, 1.94, 1.94]}, "guest_Voronoi_volume_A3": 7.3, "largest_move_of_the_host_A": 0.15, "guest_Bader_charge_e": -0.25}}, {"form": "in place of Cu", "r²SCAN": {"site_without_the_guest": {"neighbours": "12 Cu at a mean 2.53 Å", "Voronoi_volume_A3": 11.4}, "guest_to_neighbours_A": {"Cu": [2.45, 2.45, 2.45, 2.46, 2.46, 2.46, 2.47, 2.47, 2.47, 2.47, 2.47, 2.48]}, "guest_Voronoi_volume_A3": 10.6, "largest_move_of_the_host_A": 0.07, "guest_Bader_charge_e": -0.37, "above_the_lowest_eV": 0.14}}], "at_the_boundary": [{"form": "interstitial, 0.5 Å from the plane", "such_places_per_nm2": 10.43, "r²SCAN": {"nearest_site_of_the_clean_cell_A": 1.84, "guest_to_neighbours_A": {"Cu": [2.01, 2.08, 2.09, 2.14, 2.18, 2.18, 2.21, 2.21]}, "guest_Voronoi_volume_A3": 8.4, "largest_move_of_the_host_A": 0.18, "guest_Bader_charge_e": -0.33, "segregation_energy_eV": -1.36}}, {"form": "interstitial, 0.6 Å from the plane", "such_places_per_nm2": 10.43, "r²SCAN": {"nearest_site_of_the_clean_cell_A": 1.61, "guest_to_neighbours_A": {"Cu": [1.95, 1.97, 2.05, 2.13, 2.18, 2.18, 2.24]}, "guest_Voronoi_volume_A3": 9.0, "largest_move_of_the_host_A": 0.34, "guest_Bader_charge_e": -0.25, "segregation_energy_eV": -0.91}}, {"form": "in place of Cu, 0.5 Å from the plane", "such_places_per_nm2": 10.43, "r²SCAN": {"site_without_the_guest": {"neighbours": "10 Cu at a mean 2.47 Å", "Voronoi_volume_A3": 11.7}, "guest_to_neighbours_A": {"Cu": [2.04, 2.15, 2.16, 2.18, 2.37, 2.38, 2.44, 2.44, 2.53]}, "guest_Voronoi_volume_A3": 9.3, "largest_move_of_the_host_A": 0.68, "guest_Bader_charge_e": -0.36, "segregation_energy_eV": -0.82}}, {"form": "near a site of Cu, whose atom it has pushed into a hole, 1.6 Å from the plane", "such_places_per_nm2": 10.43, "r²SCAN": {"site_without_the_guest": {"neighbours": "10 Cu at a mean 2.50 Å", "Voronoi_volume_A3": 12.4}, "guest_off_that_site_A": 0.74, "guest_to_neighbours_A": {"Cu": [2.0, 2.03, 2.08, 2.13, 2.17, 2.21, 2.36]}, "guest_Voronoi_volume_A3": 8.5, "largest_move_of_the_host_but_for_the_pushed_atom_A": 0.49, "guest_Bader_charge_e": -0.3, "segregation_energy_eV": -0.56}}, {"form": "in place of Cu, 1.1 Å from the plane (the roomiest site)", "such_places_per_nm2": 10.43, "r²SCAN": {"site_without_the_guest": {"neighbours": "10 Cu at a mean 2.50 Å", "Voronoi_volume_A3": 12.4}, "guest_off_that_site_A": 0.53, "guest_to_neighbours_A": {"Cu": [2.1, 2.11, 2.15, 2.18, 2.19, 2.27, 2.34, 2.42, 2.46]}, "guest_Voronoi_volume_A3": 9.0, "largest_move_of_the_host_A": 1.32, "guest_Bader_charge_e": -0.34, "segregation_energy_eV": -0.55}}, {"form": "near a site of Cu, whose atom it has pushed into a hole, 2.9 Å from the plane", "such_places_per_nm2": 10.43, "r²SCAN": {"site_without_the_guest": {"neighbours": "11 Cu at a mean 2.52 Å", "Voronoi_volume_A3": 12.0}, "guest_off_that_site_A": 0.77, "guest_to_neighbours_A": {"Cu": [1.98, 2.0, 2.11, 2.13, 2.21, 2.27, 2.31]}, "guest_Voronoi_volume_A3": 8.9, "largest_move_of_the_host_but_for_the_pushed_atom_A": 0.25, "guest_Bader_charge_e": -0.27, "segregation_energy_eV": -0.31}}], "lowest_form": {"segregation_energy_eV": {"r²SCAN": -1.36, "PBEsol": -1.43, "RPBE": -1.06}, "agreement": "The methods agree on the sign. In r²SCAN, PBEsol and RPBE the boundary binds the guest. They span 0.37 eV, or 26% of the largest."}, "cohesion": {"method": "The cell is parted at the weakest cut that was found for the clean boundary (others may be as weak) by 13 Å of vacuum, with a dipole correction, and relaxed. The change in the work of separation is the guest's energy on the faces less that in its lowest form at the boundary (Rice and Wang's measure), so a positive one strengthens it and a negative one embrittles it. This is ideal brittle parting, with no plasticity, and it matters only as far as the guest gathers there. r²SCAN relaxed 5 of the potential's forms on the faces.", "lab_check": "This sort passed its lab check, of the sign of a guest's effect on cohesion in metals. Most of those measurements are loose, and the size of the change is unchecked.", "with_the_guest_in_its_lowest_form_on_or_just_under_either_face": {"form": "in place of Cu, 0.5 Å beneath the outermost plane of a face, though open to the vacuum", "r²SCAN": {"site_without_the_guest": {"neighbours": "7 Cu at a mean 2.48 Å"}, "guest_off_that_site_A": 0.61, "guest_to_neighbours_A": {"Cu": [2.03, 2.09, 2.11, 2.18, 2.21, 2.27]}, "largest_move_of_the_host_A": 0.23, "guest_Bader_charge_e": -0.31, "change_in_work_function_eV": 0.07, "segregation_energy_eV": -0.67}, "change_in_work_of_separation_eV_per_guest": {"r²SCAN": 0.69, "PBEsol": 0.76, "RPBE": 0.72}, "at_this_coverage": {"r²SCAN": {"J_m2": 0.14, "percent_of_the_clean_work": 5.4}}, "agreement": "The methods agree on the sign. In r²SCAN, PBEsol and RPBE it raises the work of separation of the boundary. They span 0.07 eV, or 9% of the largest."}, "with_the_guest_left_where_that_cut_finds_it": {"form": "added, 0.2 Å beneath the outermost plane of a face, on a site of Cu, whose atom it has pushed out", "r²SCAN": {"site_without_the_guest": {"neighbours": "7 Cu at a mean 2.48 Å"}, "guest_off_that_site_A": 0.48, "guest_to_neighbours_A": {"Cu": [1.96, 2.1, 2.1, 2.11, 2.25, 2.26]}, "largest_move_of_the_host_but_for_the_pushed_atom_A": 0.34, "guest_Bader_charge_e": -0.27, "change_in_work_function_eV": -0.03, "segregation_energy_eV": -0.66}, "change_in_work_of_separation_eV_per_guest": {"r²SCAN": 0.7, "PBEsol": 0.77, "RPBE": 0.68}, "at_this_coverage": {"r²SCAN": {"J_m2": 0.15, "percent_of_the_clean_work": 5.5}}, "agreement": "The methods agree on the sign. In r²SCAN, PBEsol and RPBE it raises the work of this parting, which isn't the easiest. They span 0.09 eV, or 12% of the largest."}}, "structure": {"about": "The lowest form at the boundary, relaxed in r²SCAN, in Å, from the guest outwards. The boundary is normal to z.", "cell": [[5.057, 7.585, 0.0], [-5.057, 7.585, 0.0], [0.0, 0.0, 24.346]], "atoms": "B 0.00 0.00 0.00; Cu 0.00 -0.63 -1.91; Cu 1.29 -0.17 1.63; Cu -1.30 -0.17 1.62; Cu -0.01 1.86 1.05; Cu 1.27 1.41 -1.07; Cu -1.27 1.41 -1.07; Cu -1.26 -1.82 -0.10; Cu 1.26 -1.82 -0.10; Cu 0.00 -2.36 2.04; Cu -2.56 -0.60 -1.80; Cu 2.56 -0.60 -1.80; Cu 2.54 1.89 1.03; Cu -2.56 1.89 1.03; Cu -0.01 1.08 3.40; Cu 0.01 3.62 -0.55; Cu 1.27 0.65 -3.57; Cu -1.28 0.65 -3.57; Cu 1.27 -2.74 -2.40; Cu -1.27 -2.74 -2.40; Cu 0.01 -3.92 -0.55; Cu -0.01 2.72 -2.90; Cu 2.53 -2.36 2.02; Cu -2.53 -2.35 2.02; Cu 3.80 -0.17 1.54; Cu -3.81 -0.17 1.54; Cu 3.80 1.47 -1.09; Cu -3.80 1.47 -1.09; Cu -3.79 -1.90 -0.08; Cu 1.26 -1.08 3.90; Cu -1.28 -1.07 3.90; Cu 2.53 1.08 3.37; Cu -2.55 1.08 3.37; Cu 1.26 3.19 2.70; Cu -1.27 3.18 2.71; Cu -0.01 -1.47 -4.21; Cu -2.54 3.65 -0.55; Cu 2.55 3.65 -0.55; Cu 2.51 2.72 -2.90; Cu -2.52 2.72 -2.90; Cu 2.52 -1.46 -4.16; Cu -2.54 -1.46 -4.16; Cu 3.79 0.65 -3.53; Cu -3.80 0.65 -3.53; Cu 1.25 -4.39 2.71; Cu -1.27 -4.39 2.71; Cu -0.01 -3.16 4.48; Cu 3.78 -1.07 3.86; Cu -3.80 -1.07 3.86; Cu 1.26 4.86 -2.38; Cu -1.26 4.86 -2.38; Cu 0.00 5.22 2.02; Cu -0.01 1.91 -5.32; Cu -0.01 -4.85 -2.92; Cu -0.02 0.21 5.70; Cu 1.25 2.35 5.12; Cu -1.28 2.35 5.12; Cu -0.01 -5.70 1.02; Cu -1.26 5.69 -0.08; Cu 2.52 -3.16 4.47; Cu -2.54 -3.16 4.47; Cu 1.26 -3.59 -4.73; Cu -1.28 -3.59 -4.73; Cu 1.25 -0.19 -5.95; Cu -1.28 -0.19 -5.95; Cu 2.52 1.90 -5.32; Cu -2.54 1.90 -5.32; Cu 2.52 0.21 5.69; Cu -2.55 0.21 5.68; Cu -0.01 4.43 4.47; Cu 1.25 4.00 -4.71; Cu -1.28 4.00 -4.72; Cu 1.25 -1.90 6.27; Cu -1.28 -1.90 6.27; Cu -0.01 -2.31 -6.53; Cu 3.78 -0.19 -5.93; Cu -3.81 -0.19 -5.93; Cu 0.00 7.00 -1.75; Cu -0.01 -6.51 3.34; Cu 2.51 -2.30 -6.51; Cu -2.54 -2.30 -6.51; Cu -0.01 6.13 -4.15; Cu 1.25 -5.24 5.11; Cu -1.27 -5.24 5.11; Cu 3.77 -1.90 6.25; Cu 1.25 1.50 7.47; Cu -1.28 1.49 7.47; Cu -0.02 3.61 6.89; Cu -0.01 -5.69 -5.31; Cu -0.02 1.07 -7.72; Cu 1.25 3.16 -7.09; Cu -1.28 3.16 -7.09; Cu -0.02 -3.98 6.89; Cu -0.02 -0.63 8.04; Cu 2.51 3.60 6.89; Cu -2.55 3.60 6.89; Cu 2.51 1.07 -7.72; Cu -2.55 1.07 -7.72; Cu -0.02 5.29 -6.50; Cu 2.51 -0.63 8.04; Cu 1.24 -4.43 -7.09; Cu -2.55 -0.63 8.04; Cu -1.28 -4.43 -7.09; Cu 1.24 -1.02 -8.32; Cu -1.29 -1.02 -8.32; Cu 3.78 1.49 7.47; Cu -3.81 1.49 7.47; Cu 1.25 5.69 6.25; Cu 1.24 -2.72 8.67; Cu -1.29 -2.72 8.67; Cu 3.77 -1.02 -8.32; Cu -3.81 -1.02 -8.31; Cu -0.02 -7.38 5.67; Cu -0.02 -3.16 -8.85; Cu -0.02 2.77 9.27; Cu 2.51 -3.16 -8.84; Cu -2.55 -3.16 -8.84; Cu 1.24 2.31 -9.49; Cu -1.29 2.31 -9.49; Cu -0.02 4.43 -8.84; Cu 1.24 0.64 9.79; Cu -1.29 0.64 9.79; Cu 2.51 2.77 9.27; Cu -2.55 2.77 9.27; Cu 1.24 4.86 8.67; Cu -1.29 4.86 8.67; Cu -0.02 -6.52 -7.72; Cu -0.03 0.26 -10.14; Cu -0.02 -4.82 9.27; Cu 2.50 0.26 -10.14; Cu -2.56 0.26 -10.14; Cu 3.77 0.63 9.79; Cu -3.82 0.63 9.79; Cu -0.03 -1.48 10.44; Cu -0.02 6.95 8.03; Cu 2.50 -1.48 10.44; Cu -2.56 -1.48 10.44; Cu 1.24 -1.91 -10.65; Cu -1.29 -1.91 -10.65; Cu 1.24 -5.27 -9.49; Cu -1.29 -5.27 -9.49; Cu 3.76 -1.91 -10.65; Cu 1.24 -3.53 11.09; Cu -1.29 -3.53 11.09; Cu -0.03 3.62 -11.15; Cu -0.03 1.88 11.60; Cu -0.03 -3.96 -11.15; Cu 1.23 4.05 11.09; Cu -1.29 4.05 11.09; Cu 2.50 3.62 -11.15; Cu -2.56 3.62 -11.15; Cu 2.50 1.88 11.60; Cu -2.56 1.88 11.60; Cu -0.03 6.10 10.44; Cu 1.24 5.67 -10.65; Cu 1.23 -0.17 12.10; Cu -1.29 -0.17 12.10; Cu -0.03 -7.33 -10.14; Cu 3.76 -0.17 12.10; Cu -3.82 -0.17 12.10; Cu -0.03 -5.71 11.60"}, "run_times": ["relaxations with the learned potential PET-MAD, which propose the guest's sites, 3 runs (108 to 160 atoms): 211 to 597 s each on 16 vCPUs (AMD EPYC, Intel Xeon).", "r²SCAN relaxation, 6 runs (108 to 160 atoms): 95 to 264 s each on 8 vCPUs (AMD EPYC).", "r²SCAN single point, with a search for lower electronic states, in the DFT code, 3 runs (108 to 161 atoms): 354 to 3,299 s each on 16 vCPUs (AMD EPYC, Intel Xeon).", "r²SCAN single point, with a search for lower electronic states, in the DFT code, 8 runs (109 to 161 atoms): 45 to 70 s each on one H200.", "r²SCAN single point, with a search for lower electronic states, in the DFT code, 2 runs (108 to 161 atoms): 37 to 56 s each on one H100.", "PBEsol stresses of the perfect crystal, for its lattice, in the DFT code (1 atoms): 4 s on 16 vCPUs (AMD EPYC).", "PBEsol single point, with a search for lower electronic states, in the DFT code, 2 runs (108 to 109 atoms): 319 to 553 s each on 8 vCPUs (AMD EPYC).", "RPBE stresses of the perfect crystal, for its lattice, in the DFT code (1 atoms): 5 s on 16 vCPUs (AMD EPYC).", "RPBE single point, with a search for lower electronic states, in the DFT code, 2 runs (108 to 109 atoms): 466 to 573 s each on 8 vCPUs (AMD EPYC).", "r²SCAN relaxation, 4 runs (160 to 161 atoms): 12 to 19 s each on one H100.", "r²SCAN relaxation, 11 runs (160 to 161 atoms): 9 to 20 s each on one H200.", "PBEsol single point, with a search for lower electronic states, in the DFT code, 3 runs (160 to 161 atoms): 24 to 33 s each on one H200.", "RPBE single point, with a search for lower electronic states, in the DFT code, 3 runs (160 to 161 atoms): 28 to 38 s each on one H200.", "r²SCAN relaxation, 4 runs (159 to 161 atoms): 445 to 669 s each on 16 vCPUs (Intel Xeon).", "PBEsol single point, with a search for lower electronic states, in the DFT code, 2 runs (160 to 161 atoms): 31 to 32 s each on one H100.", "RPBE single point, with a search for lower electronic states, in the DFT code, 2 runs (160 to 161 atoms): 33 to 34 s each on one H100."]}